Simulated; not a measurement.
{"material": "Fm-3m LuS(100) on Pnma CaTiO₃(010)", "family": "metals on semiconductors and insulators", "design": {"substrate": "CaTiO3", "film": "LuS", "fit": 1}, "method": "One abrupt interface between two stoichiometric slabs in vacuum, at 0 K, with the film strained to the substrate. Indices are on the axes of each space group's standard setting. Each crystal was relaxed beforehand in r²SCAN+rVV10 in VASP. The learned potential PET-MAD ranked its faces and endings, and with D3 chose the arrangement, and but for magnetic metals and some other magnets set the film's thinning and inner displacements and each slab's far face, which DFT holds as they are. r²SCAN+rVV10 in our DFT code (PAW, 480 eV, dipole correction) relaxed up to 6 Å on each side of the interface, and the same atoms of each slab alone, for up to three pairs of endings. The values are those of the pair with the highest work of separation less the cost of its two cuts, which is the potential's less what the bare slabs gain in DFT. Band edges are those of the unstrained bulk crystals in HSE06, plus any spin–orbit shift from r²SCAN in VASP, lined up by the atoms' potentials in each slab's middle, and followed to the interface along any field there.", "check_against_measurements": {"summary": "The barriers were compared with published measurements on 249 pairs, whatever face was measured and with a pair's two barriers related by its measured gap, and were 0.45 eV off for electrons and 0.53 for holes (root mean square), with the largest misses on wide gaps. Their differences between two substrates under one metal beat predicting none, though for electrons only narrowly without the gaps of over 5 eV, but those between two metals on one substrate didn't: they were 0.44 eV off against 0.38, though 70% of those measured at 0.2 eV or more had the right sign. The works were compared with those of 62 pairs, mostly from liquid drops on ceramics or glass and then raised by 28% (the median by which the solid metals' calculated surface energies exceed their liquids' measured surface tensions), and were 0.76 J/m² too high on average, most of all on nitrides, SiC and diamond, and their differences were worse than predicting none (1.04 against 0.54 J/m²). The dipole is unchecked. Where two metals' barriers were calculated to differ by 0.65 eV or more, the measured difference was typically a third of that, so a ranking of metals is the calculation's, and may not hold in real contacts. The 25 electron barriers that were calculated at 0.6 eV or less, with 1.5 eV or more for holes, were 0.5 eV too low on average. About a fifth of the library was added after this comparison: most of its magnets, ordered alloys and semimetals, every crystal of over 24 atoms, and those with Pr, Nd or a noble gas. Eleven electron barriers with those metals, seven of them Cr's, were then 0.77 eV off, or 0.43 without Cr on BN, which was 2.2 eV too low. Three more were stopped unfinished.", "properties": {"electron barrier": {"bar": "missed, with an error in a change of substrate of 0.63 eV, against a bar of 0.40 and 1.31 for predicting no change", "least_change_taken_as_resolved": "0.65 eV"}, "hole barrier": {"bar": "missed, with an error in a change of substrate of 0.80 eV, against a bar of 0.40 and 1.71 for predicting no change", "least_change_taken_as_resolved": "0.8 eV"}}, "failed": {"a barrier's change between two metals on one substrate": "an error of 0.44 eV, against a bar of 0.40 and 0.38 for predicting no change", "work of separation": "an error in a change of 1.04 J/m², against a bar of 0.45 and 0.54 for predicting no change"}}, "known_limit": "Against measurements of liquid metals on crystals with a gap, this method's works of separation did worse than predicting no change. They are those of ideal, clean faces, and can be many times the measured ones, above all on diamond, SiC and nitrides. Where our DFT code holds a lanthanide's 4f shell in the core, it uses pslibrary's PAW files with an added f projector. That projector was set by agreement with VASP, so a repeat in VASP isn't wholly independent.", "warnings": ["The 4f electrons of Lu are held in the core, as for a trivalent atom, by pslibrary's PAW files with an added f projector that was set by agreement with VASP.", "Nothing tests how far the two crystals would react in time, or whether this interface could be grown. Other faces, endings or oxygen contents can give very different values."], "caution": "Some of these results are doubtful; see the notes after them.", "substrate": {"formula": "CaTiO3", "space_group": "Pnma", "lattice_lengths_A": [5.444, 7.62, 5.363], "face": "(010)", "cells_in_the_ending": 1, "outer_planes_before_relaxing": "O₂, Ti₂ at 0.3 Å, O₂ at 0.6 Å, Ca₂O₂ at 2.2 Å", "on_the_relaxed_bare_face": "each element's outermost atom lies at a depth of 0.0 Å for O, 0.4 Å for Ti and 2.0 Å for Ca", "hse06_gap_eV": 3.93, "r2scan_rvv10_gap_without_spin_orbit_coupling_eV": 2.82, "spin_orbit_coupling_included": false, "bare_ionisation_energy_eV": 7.65, "bare_electron_affinity_eV": 3.73}, "film": {"formula": "LuS", "space_group": "Fm-3m", "lattice_lengths_A": [5.339, 5.339, 5.339], "face": "(100)", "cells_in_the_ending": 1, "outer_planes_before_relaxing": "LuS, LuS at 2.7 Å", "on_the_relaxed_bare_face": "each element's outermost atom lies at a depth of 0.0 Å for S and 0.4 Å for Lu", "note": "The lattice lengths are the unstrained crystal's, and the bare levels the strained film's.", "bare_work_function_eV": 2.37}, "fit": "2 cells of LuS(100) on 1 of CaTiO₃(010), with [010] along [001], in 29.2 Å² and 70 atoms; the film is strained by +2.0% and +0.4% in the plane and +0.0% along its normal", "values": {"electron_barrier_eV": 0.16, "hole_barrier_eV": 3.77, "work_of_separation_J_per_m2": 2.77, "shortest_distance_across_A": 2.14, "interface_dipole_eV": -1.51}, "standard_errors": {"electron_barrier_eV": 0.2, "hole_barrier_eV": 0.2, "interface_dipole_eV": 0.2}, "definitions": {"electron_barrier_eV": "The substrate's conduction edge less the Fermi level.", "hole_barrier_eV": "The Fermi level less the substrate's valence edge.", "work_of_separation_J_per_m2": "The energy to part the interface into two relaxed slabs, with the film still strained.", "shortest_distance_across_A": "The shortest distance between an atom of the substrate and one of the film.", "interface_dipole_eV": "How far joining raises the film's levels against the substrate's, from where a common vacuum level puts them.", "standard_errors": "Rough allowances for tied endings, a field in a slab, charge in r²SCAN's bands or a semimetal's gap on the k-mesh. They aren't statistical, and leave out the method's own error."}, "search": ["the learned potential PET-MAD, with D3's dispersion, relaxed 32 placings of 2 pairs of endings, and has a work of separation of 2.65 J/m² for this one", "CaTiO₃ ends, before relaxing and in one cell of its face, in O₂, Ti₂ at 0.3 Å, O₂ at 0.6 Å, Ca₂O₂ at 2.2 Å", "LuS ends, before relaxing and in one cell of its face, in LuS, LuS at 2.7 Å"], "other_endings": ["in the same DFT with CaTiO₃ ending in Ca₂O₂, O₂ at 1.6 Å, Ti₂ at 1.9 Å, O₂ at 2.2 Å, which ranks 0.51 J/m² behind: electron barrier 0.24 eV, hole barrier 3.68 eV, dipole +0.79 eV and work of separation 2.26 J/m², with a bare ionisation energy of 5.26 eV for CaTiO₃ and Lu–O nearest across (its joined cell's furthest atom, of Ca, moved 0.37 Å; less sure, for charge in r²SCAN's own bands)"], "bonding": "shortest distance across 2.14 Å (Lu–O, the film's atom first); contacts within 1.17 times their covalent radii and 0.7 Å of both atoms' shortest: Lu–O 20.6 per nm² at 2.14–2.41 Å, S–Ti 6.9 per nm² at 2.64 Å", "structure": {"cell_A": [[5.363, 0.0, 0.0], [0.0, 5.444, 0.0], [0.0, 0.0, 44.8]], "symbols": "Ca Ca O O O O Ti Ti O O Ca Ca O O O O Ti Ti O O Ca Ca O O O O Ti Ti O O Ca Ca O O O O Ti Ti O O Ca Ca O O O O Ti Ti O O Lu S Lu S Lu S Lu S Lu S Lu S Lu S Lu S Lu S Lu S", "substrate_atoms": 50, "positions_from_the_learned_potential_A": [[2.77, 0.26, 7.4], [5.28, 2.98, 7.41], [3.03, 2.59, 7.2], [5.02, 5.31, 7.2], [1.1, 1.6, 8.81], [1.59, 4.32, 8.81], [0.0, 0.05, 9.05], [2.68, 2.78, 9.05], [4.27, 3.81, 9.36], [3.78, 1.09, 9.36], [2.71, 5.23, 11.03], [5.34, 2.51, 11.03], [2.29, 2.82, 11.01], [0.4, 0.1, 11.01], [3.8, 1.14, 12.59], [4.24, 3.86, 12.59], [2.68, 2.72, 12.89], [0.0, 0.0, 12.89], [1.56, 4.3, 13.2], [1.12, 1.58, 13.2], [2.64, 0.22, 14.8], [0.04, 2.95, 14.8], [3.09, 2.62, 14.8], [4.95, 5.34, 14.8], [1.12, 1.58, 16.4], [1.56, 4.3, 16.4], [0.0, 0.0, 16.7], [2.68, 2.72, 16.7], [4.24, 3.86, 17.01], [3.8, 1.14, 17.01], [2.73, 5.22, 18.61], [5.32, 2.5, 18.61], [2.27, 2.82, 18.61], [0.41, 0.1, 18.61], [3.8, 1.12, 20.28], [4.24, 3.85, 20.28], [2.66, 2.7, 20.47], [0.02, 5.42, 20.46], [1.55, 4.28, 20.83], [1.12, 1.56, 20.83], [2.7, 0.19, 22.3], [5.35, 2.92, 22.3], [3.01, 2.62, 22.46], [5.03, 5.35, 22.46], [0.97, 1.8, 24.32], [1.71, 4.53, 24.32], [0.01, 0.05, 24.29], [2.67, 2.77, 24.29], [4.27, 3.88, 24.68], [3.78, 1.16, 24.69], [0.01, 2.67, 37.3], [0.01, 5.39, 37.6], [0.01, 5.4, 34.8], [0.01, 2.67, 34.74], [0.0, 2.67, 32.11], [0.0, 5.39, 32.11], [0.01, 5.39, 29.52], [5.35, 2.67, 29.31], [5.24, 2.58, 26.16], [0.13, 5.36, 26.87], [2.69, 5.39, 37.3], [2.69, 2.67, 37.6], [2.69, 2.67, 34.8], [2.69, 5.4, 34.74], [2.69, 5.39, 32.11], [2.69, 2.67, 32.11], [2.67, 2.67, 29.52], [2.7, 5.39, 29.31], [2.8, 5.3, 26.16], [2.56, 2.64, 26.87]], "relaxed_positions_A": [[2.77, 0.26, 7.4], [5.28, 2.98, 7.41], [3.03, 2.59, 7.2], [5.02, 5.31, 7.2], [1.1, 1.6, 8.81], [1.59, 4.32, 8.81], [0.0, 0.05, 9.05], [2.68, 2.78, 9.05], [4.27, 3.81, 9.36], [3.78, 1.09, 9.36], [2.71, 5.23, 11.03], [5.34, 2.51, 11.03], [2.29, 2.82, 11.01], [0.4, 0.1, 11.01], [3.8, 1.14, 12.59], [4.24, 3.86, 12.59], [2.68, 2.72, 12.89], [0.0, 0.0, 12.89], [1.56, 4.3, 13.2], [1.12, 1.58, 13.2], [2.64, 0.22, 14.8], [0.04, 2.95, 14.8], [3.09, 2.62, 14.8], [4.95, 5.34, 14.8], [1.12, 1.58, 16.4], [1.56, 4.3, 16.4], [0.0, 0.0, 16.7], [2.68, 2.72, 16.7], [4.24, 3.86, 17.01], [3.8, 1.14, 17.01], [2.73, 5.22, 18.61], [5.32, 2.5, 18.61], [2.27, 2.82, 18.61], [0.41, 0.1, 18.61], [3.8, 1.13, 20.28], [4.25, 3.85, 20.28], [2.66, 2.71, 20.47], [0.02, 5.43, 20.47], [1.56, 4.29, 20.83], [1.12, 1.57, 20.83], [2.69, 0.2, 22.28], [5.35, 2.92, 22.28], [3.01, 2.64, 22.5], [5.03, 5.36, 22.5], [0.95, 1.85, 24.34], [1.73, 4.58, 24.35], [0.01, 0.06, 24.31], [2.67, 2.78, 24.31], [4.26, 3.91, 24.76], [3.79, 1.19, 24.76], [0.0, 2.67, 37.39], [0.01, 5.39, 37.69], [0.0, 5.39, 34.89], [0.0, 2.67, 34.83], [0.0, 2.67, 32.2], [0.0, 5.39, 32.2], [0.02, 5.4, 29.59], [5.35, 2.67, 29.44], [5.23, 2.57, 26.12], [0.14, 5.37, 26.94], [2.69, 5.39, 37.39], [2.69, 2.67, 37.69], [2.68, 2.67, 34.89], [2.68, 5.39, 34.83], [2.68, 5.39, 32.2], [2.68, 2.67, 32.2], [2.67, 2.68, 29.59], [2.7, 5.39, 29.44], [2.82, 5.29, 26.12], [2.54, 2.65, 26.94]], "largest_force_eV_per_A": 0.032}, "notes_on_the_results": {"warnings": ["The Fermi level has reached r²SCAN's own conduction band, whose carriers hold it back, so the barriers are less sure. The edges are read just behind the relaxed atoms."]}, "run_times": ["structure search with the learned potential PET-MAD and D3 (70 atoms): 174 s on 16 vCPUs (AMD EPYC).", "r²SCAN+rVV10 potentials and edges of a bulk crystal in our DFT code (20 atoms): 10 s on 16 vCPUs (AMD EPYC).", "HSE06 band edges of a bulk crystal in our DFT code (20 atoms): 12 s on 60 vCPUs (AMD EPYC).", "r²SCAN+rVV10 relaxation of a slab in our DFT code, 3 runs (20 to 70 atoms): 198 to 941 s each on 16 vCPUs (AMD EPYC, Intel Xeon).", "r²SCAN+rVV10 single point of a slab in our DFT code, 3 runs (20 to 70 atoms): 28 to 439 s each on 16 vCPUs (AMD EPYC, Intel Xeon).", "r²SCAN+rVV10 relaxation of a slab in our DFT code, 2 runs (50 atoms): 36 to 38 s each on 16 vCPUs (AMD EPYC).", "r²SCAN+rVV10 single point of a slab in our DFT code, 2 runs (50 atoms): 35 to 48 s each on 16 vCPUs (AMD EPYC, Intel Xeon)."]}